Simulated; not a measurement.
{"reaction": "Ru(cymene)(tmm) + CH3 → Ru(cyclo[C(C(CH3)2)CHCHC(CH3)CHCH])(tmm) + CH4", "what": "Abstraction in the gas: CH3 takes H from C.", "abbreviations": {"tmm": "trimethylenemethane, C4H6", "cymene": "p-cymene, C10H14"}, "about": "One reaction of two uncharged molecules in the gas. The first is a precursor for atomic layer or chemical vapour deposition, a fragment of one or the product of its earlier exchanges, and the other a co-reactant, etchant, by-product or radical that it may meet. Such reactions run where doses overlap, and are only analogues of those on a surface. The reaction was listed by rule, so the same pair may react faster in another way, and its molecules may never have been made. Each is taken as a monomer, though some, such as BH3 and many of Al's, dimerise. Formulas show which atoms are joined, and no multiple bonds.", "method": {"program": "PySCF 2.15.1, in Gaussian basis sets with density fitting. Elements beyond Kr have scalar-relativistic core potentials, and lighter ones no relativity.", "search": "The learned potential OrbMol-v2 searched each molecule's shapes, conformers and spins. It sought the path from random guesses with the bonds half made, and by drawing the free molecules together, and followed each saddle down on both sides. Isomers of one complex are taken to interconvert freely.", "structures": "The lowest few forms of each molecule and the lowest path's saddles were relaxed in ωB97X-D3(BJ), in def2-TZVP with def2-SVP on C and H. So were that path's intermediates, and the reactants' complex and the deepest one where the potential binds them by over 34 kJ/mol, in one whole spin. That functional also gave the harmonic vibrations (by finite differences), the dipoles, the Mayer bond orders and the Hirshfeld charges, whose free atoms are spherical, spin-restricted Hartree–Fock ones.", "energies": "Single points on those structures in def2-TZVPD, with no counterpoise correction. ωB97M-V is the main method, and each molecule has the spin that is lowest in it. Open shells are unrestricted, and so is a singlet saddle, pair's complex or molecule with a partly filled d shell, where ωB97X-D3(BJ) finds that lower. Those states were tested for stability only in that functional, from which the others start. The d⁰ molecules of Cr, Ru and Os were tested too, unless a doubt says otherwise, but are taken as open shells only where all four functionals prefer that by 8 kJ/mol or more, since exact exchange favours it. Other singlet molecules are restricted and untested. r²SCAN has no exact exchange, and usually puts barriers too low. Spin–orbit coupling is left out, but for the levels of free O, OH and halogen atoms, which are from separate first-order PBE0 runs in our DFT code.", "thermal_terms": "Ideal gases at 1 bar, of rigid rotors with unscaled harmonic vibrations, each in one conformer. The entropy of modes under about 100 cm⁻¹ is damped by Grimme's formula. All the methods share these terms.", "rates": "Transition-state theory from the free reactants over each saddle, with Eckart's tunnelling. That is in series with their meeting, as hard spheres 5 Å across, and with the products' parting, by detailed balance with such a meeting (or for a single product, with its falling apart at kT/h). They're forward rates, in the limit of high pressure, with any complex in a steady state. An error of 10 kJ/mol changes one eightfold at 300 °C. The shared entropies' error can be tenfold too, and isn't in the spread."}, "known_errors": ["Against measurements on small molecules, ωB97M-V missed three of our five marks. Its reaction enthalpies are off by 7 kJ/mol on average (8%) in 27 cases with no transition metal, which passed, and by 20 (24%) in 14 with one, which missed. Its 16 rates of abstraction are off threefold on average, which passed. Its 12 other rates are off twentyfold, and their changes between like cases by 106%, which missed. The worst are its only two of transition metals: Ti(NMe2)4 with NH3 is ten million times too slow, for no known reason, and Fe(CO)4 with H2, which changes spin, 20,000 times too fast. Its 20 activation energies are off by 7 kJ/mol (42%), which missed. In that order CCSD(T), which lacks that Ti case, is off by 6%, 16%, elevenfold, eightfold and 21%. Four more cases have no calculated rate. Nearly all the rates are of silanes and germanes, and none is of Mo, W, Ru, Rh or Ir, nor of an exchange between centres, a silylation, an addition to an oxo or a transfer of O.", "In 47 random cases with a rate, most of them small, a separate search from other random starts gave one over ten times higher in 1 (2%), by 300,000 times, and over ten times lower in 2.", "DFT refines only the potential's lowest saddle for a stage, unless that fails. "], "molecules": {"Ru(cymene)(tmm)": {"spin": "singlet", "reacting_bonds": ["C–H 1.10 Å, order 0.92"], "charges_e": ["Ru +0.34", "C -0.03"], "dipole_D": 2.53, "symmetry_number": 1}, "CH3": {"spin": "doublet", "dipole_D": 0.0, "symmetry_number": 6}, "Ru(cyclo[C(C(CH3)2)CHCHC(CH3)CHCH])(tmm)": {"spin": "doublet", "charges_e": ["Ru +0.34"], "dipole_D": 2.05, "symmetry_number": 1}, "CH4": {"spin": "singlet", "reacting_bonds": ["C–H 1.10 Å, order 1.00"], "dipole_D": 0.0, "symmetry_number": 12}}, "reaction_enthalpy_at_298_K_kJ_mol": {"ωB97M-V": -69.6, "PW6B95-D3(BJ)": -85.5, "PBE0-D3(BJ)": -79.4, "r²SCAN-D4": -81.7, "range": "15.9 kJ/mol, 20% of their mean size", "signs": "agree"}, "of_which_zero_point_kJ_mol": 2.8, "reaction_entropy_at_298_K_J_mol_K": -3.6, "ωB97M-V_reaction_free_energy_at_1_bar_kJ_mol": {"100 °C": -68.1, "200 °C": -67.4, "300 °C": -66.5, "400 °C": -65.6}, "paths": [{"whole_spin": "doublet", "tries": 224, "path": "The lowest found. A lower one may exist.", "stages": [{"saddle_between": "the reactants' complex and the products' complex, by descents on the potential, whose saddle is like this one", "imaginary_mode_cm-1": "1618i", "enthalpy_over_the_free_reactants_at_298_K_kJ_mol": {"ωB97M-V": 32.2, "PW6B95-D3(BJ)": 20.9, "PBE0-D3(BJ)": 17.7, "r²SCAN-D4": 16.5, "range": "15.7 kJ/mol, 72% of their mean size", "signs": "agree"}, "of_which_zero_point_kJ_mol": -3.4, "entropy_at_298_K_J_mol_K": -141.5, "parting": ["C–H 1.28 Å, order 0.51"], "forming": ["C–H 1.42 Å, order 0.53"], "charge_on_the_first_reactants_atoms_e": 0.01, "spin_on_them": 0.46, "structure_Å": "Ru 0.00 0.00 0.00; C 1.30 0.76 1.55; H 0.82 0.92 2.51; H 2.00 1.54 1.23; C 1.56 -0.60 1.14; C 2.03 -0.71 -0.22; H 2.75 0.03 -0.58; H 2.13 -1.71 -0.65; C 0.50 -1.51 1.46; H 0.57 -2.54 1.08; H 0.00 -1.41 2.43; C -2.24 2.11 1.37; H -3.09 2.75 1.10; H -1.43 2.77 1.73; H -2.55 1.47 2.21; C -1.78 1.30 0.20; C -0.88 1.85 -0.77; H -0.50 2.86 -0.63; C -0.42 1.09 -1.87; H 0.30 1.53 -2.55; C -0.84 -0.28 -2.04; C -0.35 -1.13 -3.18; H -0.06 -2.26 -2.65; C 0.96 -0.67 -3.82; H 0.82 0.24 -4.42; H 1.72 -0.47 -3.05; H 1.34 -1.46 -4.49; C -1.44 -1.45 -4.19; H -1.75 -0.53 -4.73; H -2.33 -1.87 -3.71; H -1.07 -2.17 -4.94; C -1.73 -0.82 -1.09; H -2.03 -1.87 -1.17; C -2.19 -0.04 0.02; H -2.83 -0.51 0.78; C 0.28 -3.53 -2.12; H -0.41 -4.23 -2.61; H 1.33 -3.67 -2.40; H 0.11 -3.41 -1.04"}], "lowest_complexes_found": [{"what": "the reactants' complex", "enthalpy_over_the_free_reactants_at_298_K_kJ_mol": {"ωB97M-V": -3.9, "PW6B95-D3(BJ)": -3.8, "PBE0-D3(BJ)": -4.4, "r²SCAN-D4": -2.6, "range": "1.8 kJ/mol, of values near zero", "signs": "agree"}, "entropy_at_298_K_J_mol_K": -98.8, "parting": ["C–H 1.10 Å, order 0.92"], "forming": ["C–H 2.94 Å, order 0.00"], "charge_on_the_first_reactants_atoms_e": -0.02, "spin_on_them": 0.04}]}], "rates": {"°C": [100, 200, 300, 400], "log10_rate_constant_cm3_per_molecule_and_s": {"ωB97M-V": [-17.6, -16.8, -16.2, -15.7], "PW6B95-D3(BJ)": [-16.1, -15.6, -15.2, -14.8], "PBE0-D3(BJ)": [-15.7, -15.2, -14.9, -14.6], "r²SCAN-D4": [-15.5, -15.1, -14.8, -14.5], "range": [2.1, 1.7, 1.4, 1.2]}, "ωB97M-V_log10_chance_per_collision": [-8.3, -7.6, -7.0, -6.6], "ωB97M-V_limited_at_300_°C_by": "a saddle", "ωB97M-V_tunnelling_factor_at_the_highest_saddle": [6.2, 3.0, 2.1, 1.7]}, "run_times": ["search over shapes, conformers and spins, with the learned potential OrbMol-v2, 2 runs (34 to 35 atoms): 270 to 324 s each on 16 vCPUs (AMD EPYC).", "ωB97X-D3(BJ) relaxations and vibrations, and single points in four functionals, in PySCF, 2 runs (34 to 35 atoms): 7,254 to 9,083 s each on 16 vCPUs (AMD EPYC).", "search over shapes, conformers and spins, with the learned potential OrbMol-v2, 2 runs (4 to 5 atoms): 9 to 13 s each on 4 vCPUs (AMD EPYC, Intel Xeon).", "ωB97X-D3(BJ) relaxations and vibrations, and single points in four functionals, in PySCF, 2 runs (4 to 5 atoms): 15 to 17 s each on 4 vCPUs (AMD EPYC).", "search for a reaction's path, with the learned potential OrbMol-v2, 2 runs (39 atoms): 1,727 to 2,030 s each on 16 vCPUs (AMD EPYC, Intel Xeon).", "ωB97X-D3(BJ) saddle search and vibrations, and single points in four functionals, in PySCF (39 atoms): 10,584 s on 16 vCPUs (AMD EPYC).", "ωB97X-D3(BJ) relaxation of a complex, its vibrations, and single points in four functionals, in PySCF (39 atoms): 11,896 s on 16 vCPUs (AMD EPYC)."]}